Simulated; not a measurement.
{"series": "Adsorption of the chlorosilanes on GaAs(100)-(2×2), ending in As dimers with one H each", "what_changes": "the number of Cl", "about": "These values are gathered from the members' own records, and the series may have further members that aren't given here. A pair of members is compared in the methods that have both. The methods disagree on it if two put it in opposite orders, each by more than any stated margin, and it's otherwise too close to tell if one is within that margin. Signs are counted likewise. A percentage is null where the mean size is within the margin. Agreement between methods doesn't show that they're right.", "quantities": [{"quantity": "adsorption energy, in eV", "methods_and_checks": ["Plane-wave PAW DFT, with one adsorbate in a periodic slab's cell. A learned potential proposed the poses, r²SCAN+rVV10 relaxed the best, and the other functionals took its lowest structure, which they relaxed again on metals and left as it was elsewhere, so another form may be lower in them. Each value is for the lowest structure found in which the adsorbate stays whole, counted from the clean slab and the free adsorbate, and is negative for binding. A member that reacted in every start, or in effect in its lowest structure, is missing. Reactions weren't searched for and no barrier was calculated, so a member with no remark on a lower product may be only metastable too. Members can also differ in their cell, as each one's coverage shows, and unlike surfaces in their slab's thickness and in how fully they're ended."], "members": [{"member": "SiH4", "note": "0.8 per nm²; no bond to the surface; its class is unchecked against measurements", "r²SCAN+rVV10": -0.25, "rev-vdW-DF2": -0.23, "RPBE-D3": -0.26, "HSE06-D3": -0.38, "ωB97M-V": -0.32}, {"member": "SiH2Cl2", "note": "0.8 per nm²; no bond to the surface; its class is unchecked against measurements", "r²SCAN+rVV10": -0.41, "rev-vdW-DF2": -0.35, "RPBE-D3": -0.39, "HSE06-D3": -0.58, "ωB97M-V": -0.51}, {"member": "SiCl4", "note": "0.8 per nm²; no bond to the surface; its class is unchecked against measurements", "r²SCAN+rVV10": -0.41, "rev-vdW-DF2": -0.35, "RPBE-D3": -0.42, "HSE06-D3": -0.62, "ωB97M-V": -0.52}], "agreement": {"margin": 0.05, "all methods": {"on_each_member's_sign": {"agree": 3, "disagree": 0}, "on_each_pair's_order": {"agree": 2, "disagree": 0, "too_close_to_tell": 1}}, "rev-vdW-DF2 against r²SCAN+rVV10": {"on_each_member's_sign": {"agree": 3, "disagree": 0}, "on_each_pair's_order": {"agree": 2, "disagree": 0, "too_close_to_tell": 1}, "mean_difference": 0.0467, "mean_absolute_difference_as_percent_of_the_mean_size": 13.1, "mean_absolute_difference_in_changes_between_members_as_percent_of_their_mean_size": 25.0}, "RPBE-D3 against r²SCAN+rVV10": {"on_each_member's_sign": {"agree": 3, "disagree": 0}, "on_each_pair's_order": {"agree": 2, "disagree": 0, "too_close_to_tell": 1}, "mean_difference": 0.0, "mean_absolute_difference_as_percent_of_the_mean_size": 3.7, "mean_absolute_difference_in_changes_between_members_as_percent_of_their_mean_size": 18.7}, "HSE06-D3 against r²SCAN+rVV10": {"on_each_member's_sign": {"agree": 3, "disagree": 0}, "on_each_pair's_order": {"agree": 2, "disagree": 0, "too_close_to_tell": 1}, "mean_difference": -0.17, "mean_absolute_difference_as_percent_of_the_mean_size": 47.7, "mean_absolute_difference_in_changes_between_members_as_percent_of_their_mean_size": 50.0}, "ωB97M-V against r²SCAN+rVV10": {"on_each_member's_sign": {"agree": 3, "disagree": 0}, "on_each_pair's_order": {"agree": 2, "disagree": 0, "too_close_to_tell": 1}, "mean_difference": -0.0933, "mean_absolute_difference_as_percent_of_the_mean_size": 26.2, "mean_absolute_difference_in_changes_between_members_as_percent_of_their_mean_size": 25.0}}}]}